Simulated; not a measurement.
{"property": "wetting of a surface by a metal: the energies of its first pseudomorphic layers", "metal": "Re", "substrate": "Pt(100)", "series": ["Whole layers on Pt(100), by the metal", "Whole layers of Re, by the substrate"], "slab": "The slab was cut from the bulk crystal, and its lowest 2 atoms are held. Its cell has 9 atoms.", "method": "Plane-wave PAW DFT, with a dipole correction, a 17×17 k-mesh and 0.15 eV of Gaussian smearing, from which the energies are extrapolated to none. r²SCAN+rVV10 (cutoff 570 eV) chose the structures. PBEsol (420 eV), rev-vdW-DF2 (420 eV) and RPBE (420 eV) relaxed those again wherever they give a value, with no wider search. Each of these has its own lattice constant. In the DFT code each final energy had a search for lower electronic states with collinear spins, which doesn't try every magnetic order. There is no spin–orbit, zero-point or thermal term, and no vibrations were calculated. The free atom is in each method's lowest state, which needn't be the real atom's.", "search": "Each layer has one atom in the face's smallest cell. It was relaxed from each deep hollow of the best stack so far. Each method then relaxed the best again from a shifted start with no symmetry, while the other places may be saddles. The buried layer began as the first, with its atom and the substrate's top one swapped. The face's smallest cell allows nothing with a longer period, such as a slightly denser or looser layer, a dislocation, a ripple, or an alloy or antiferromagnetic order within a layer, any of which could lie lower. The clean face is unreconstructed too, which favours wetting where the real one reconstructs.", "definitions": "A layer's energy is the best stack's with it less the best without it, for each atom, over the unstrained bulk metal. If the first is negative, a whole layer is lower than large islands on this bare surface, so the metal wets it in equilibrium. If it's positive, this pseudomorphic layer alone doesn't wet.", "known_errors": "This method missed our own mark against measurements. In r²SCAN+rVV10 the first layer's sign gave the observed growth in 29 of 35 pairs, and wrongly said 'wets' in 1 and 'does not wet' in 5, while guessing that metals alone are wetted gets 29. Most of the latter misses are cobalt's. Real growth needn't be in equilibrium, and no nitride or carbide was among those pairs. On twelve of their own faces, metals' layers, which should be zero, were within 0.04 eV of it (about 1% of their cohesive energies). The smallest cell can hold a layer that isn't stable. Growing a stack layer by layer can miss a lower one. ", "layers'_energies_over_the_bulk_metal_eV": {"layer 1": {"r²SCAN+rVV10": 0.97, "PBEsol": 0.92, "rev-vdW-DF2": 0.94, "RPBE": 1.02}, "layer 2": {"r²SCAN+rVV10": -0.27, "PBEsol": -0.25, "rev-vdW-DF2": -0.27, "RPBE": -0.28}, "layer 3": {"r²SCAN+rVV10": 0.02, "PBEsol": 0.02, "rev-vdW-DF2": 0.04, "RPBE": 0.05}}, "agreement_on_the_sign": {"layer 1": "all 4 methods agree", "layer 2": "all 4 methods agree", "layer 3": "too close to tell, as a value is within 0.04 eV of zero"}, "first_layer's_change_of_the_surface_energy_J_per_m2": {"r²SCAN+rVV10": 2.02, "PBEsol": 1.93, "rev-vdW-DF2": 1.93, "RPBE": 2.05}, "first_layer's_binding_against_free_atoms_eV": {"r²SCAN+rVV10": 6.99, "PBEsol": 7.86, "rev-vdW-DF2": 7.14, "RPBE": 6.03}, "first_layer_buried_under_the_substrate's_top_layer_over_lying_on_it_eV": {"r²SCAN+rVV10": -1.57, "PBEsol": -1.56, "rev-vdW-DF2": -1.52, "RPBE": -1.56}, "free_atom's_unpaired_electrons": {"r²SCAN+rVV10": 5.0, "PBEsol": 5.0, "rev-vdW-DF2": 5.0, "RPBE": 5.0}, "bulk_metal_cohesive_energy_eV": {"r²SCAN+rVV10": 7.96, "PBEsol": 8.79, "rev-vdW-DF2": 8.08, "RPBE": 7.04}, "in_r²SCAN+rVV10": {"surface_cell_ang": [[2.776, 0.0], [0.0, 2.776]], "bulk_metal": "hcp, with a = 2.752 Å and c = 4.453 Å", "principal_strains_of_the_layers_percent": {"against fcc (100) at the same volume per atom": [1.2, 1.2]}, "clean_slab": {"work_function_eV": 5.81}, "with 1 layer": {"neighbours_beneath_from_the_first_layer_up": ["4 Pt at 2.65 Å, and straight above Pt at a depth of 3.85 Å"], "bader_charges_from_the_first_layer_up_e": [0.33], "Hirshfeld_moments_from_the_first_layer_up_muB": [0.0], "top_layer's_d_band_centre_within_-10_to_8_eV_of_the_Fermi_level_eV": -0.95, "work_function_eV": 5.53, "atoms_ang": ["Pt 0.000 0.000 2.000", "Pt 1.388 1.388 3.963", "Pt 0.000 0.000 5.914", "Pt 1.389 1.389 7.876", "Pt 0.001 0.001 9.841", "Pt 1.390 1.390 11.800", "Pt 0.002 0.002 13.767", "Pt 1.391 1.391 15.752", "Pt 0.003 0.003 17.820", "Re 1.391 1.391 19.604"]}, "with 2 layers": {"neighbours_beneath_from_the_first_layer_up": ["4 Pt at 2.77 Å, and straight above Pt at a depth of 3.99 Å", "4 Re at 2.61 Å, and straight above Pt at a depth of 3.69 Å"], "bader_charges_from_the_first_layer_up_e": [0.41, -0.06], "Hirshfeld_moments_from_the_first_layer_up_muB": [0.0, 0.0], "top_layer's_d_band_centre_within_-10_to_8_eV_of_the_Fermi_level_eV": -0.65, "work_function_eV": 4.74, "atoms_ang": ["Pt 0.000 0.000 2.000", "Pt 1.388 1.388 3.963", "Pt 0.001 0.001 5.914", "Pt 1.390 1.390 7.878", "Pt 0.004 0.004 9.845", "Pt 1.392 1.392 11.807", "Pt 0.005 0.005 13.770", "Pt 1.394 1.394 15.750", "Pt 0.006 0.006 17.778", "Re 1.394 1.394 19.737", "Re 2.782 2.782 21.464"]}, "with 3 layers": {"neighbours_beneath_from_the_first_layer_up": ["4 Pt at 2.72 Å, and straight above Pt at a depth of 3.93 Å", "4 Re at 2.76 Å, and straight above Pt at a depth of 3.82 Å", "4 Re at 2.66 Å, and straight above Re at a depth of 3.73 Å"], "bader_charges_from_the_first_layer_up_e": [0.35, 0.09, -0.08], "Hirshfeld_moments_from_the_first_layer_up_muB": [0.0, 0.0, 0.0], "top_layer's_d_band_centre_within_-10_to_8_eV_of_the_Fermi_level_eV": -0.72, "work_function_eV": 4.77, "atoms_ang": ["Pt 0.000 0.000 2.000", "Pt 1.388 1.388 3.963", "Pt 0.000 0.000 5.914", "Pt 1.388 1.388 7.878", "Pt 0.000 0.000 9.843", "Pt 1.388 1.388 11.804", "Pt 0.000 0.000 13.768", "Pt 1.388 1.388 15.751", "Pt 0.001 0.001 17.799", "Re 1.388 1.388 19.678", "Re 2.776 2.776 21.618", "Re 4.164 4.164 23.408"]}, "with the buried layer": {"top_atoms_ang": ["Pt 0.000 0.000 13.779", "Pt 1.388 1.388 15.832", "Re 0.000 0.000 17.681", "Pt 1.388 1.388 19.486"]}}, "run_times": ["r²SCAN+rVV10 relaxation of a bulk metal in the DFT code, 2 runs (1 to 2 atoms): 10 to 18 s each on 8 vCPUs (AMD EPYC).", "r²SCAN+rVV10 relaxation of a clean slab (9 atoms): 249 s on 16 vCPUs (AMD EPYC).", "r²SCAN+rVV10 relaxation of whole layers, with the search for lower states, in the DFT code, 4 runs (10 to 12 atoms): 858 to 1,193 s each on 8 vCPUs (AMD EPYC).", "r²SCAN+rVV10 relaxation of whole layers from a shifted start, with no symmetry, in the DFT code, 8 runs (10 to 12 atoms): 153 to 1,264 s each on 8 vCPUs (AMD EPYC).", "PBEsol relaxation of a bulk metal in the DFT code, 2 runs (1 to 2 atoms): 7 to 9 s each on 8 vCPUs (AMD EPYC).", "PBEsol relaxation of a clean slab (9 atoms): 7 s on 16 vCPUs (AMD EPYC).", "PBEsol relaxation of whole layers, with the search for lower states, in the DFT code, 4 runs (10 to 12 atoms): 95 to 204 s each on 8 vCPUs (AMD EPYC).", "PBEsol relaxation of whole layers from a shifted start, with no symmetry, in the DFT code, 4 runs (10 to 12 atoms): 57 to 236 s each on 8 vCPUs (AMD EPYC).", "rev-vdW-DF2 relaxation of a bulk metal in the DFT code, 2 runs (1 to 2 atoms): 9 to 11 s each on 8 vCPUs (AMD EPYC).", "rev-vdW-DF2 relaxation of a clean slab (9 atoms): 7 s on 16 vCPUs (AMD EPYC).", "rev-vdW-DF2 relaxation of whole layers, with the search for lower states, in the DFT code, 4 runs (10 to 12 atoms): 174 to 236 s each on 8 vCPUs (AMD EPYC).", "rev-vdW-DF2 relaxation of whole layers from a shifted start, with no symmetry, in the DFT code, 4 runs (10 to 12 atoms): 68 to 165 s each on 8 vCPUs (AMD EPYC, Intel Xeon).", "RPBE relaxation of a bulk metal in the DFT code, 2 runs (1 to 2 atoms): 8 s each on 8 vCPUs (AMD EPYC).", "RPBE relaxation of a clean slab (9 atoms): 8 s on 16 vCPUs (AMD EPYC).", "RPBE relaxation of whole layers, with the search for lower states, in the DFT code, 4 runs (10 to 12 atoms): 154 to 391 s each on 8 vCPUs (AMD EPYC).", "RPBE relaxation of whole layers from a shifted start, with no symmetry, in the DFT code, 4 runs (10 to 12 atoms): 64 to 153 s each on 8 vCPUs (AMD EPYC).", "r²SCAN+rVV10 single point of a clean slab, with the search for lower states, in the DFT code (9 atoms): 249 s on 16 vCPUs (AMD EPYC).", "r²SCAN+rVV10 states of a free atom in the DFT code (1 atoms): 43 s on 8 vCPUs (AMD EPYC).", "PBEsol single point of a clean slab, with the search for lower states, in the DFT code (9 atoms): 45 s on 16 vCPUs (AMD EPYC).", "PBEsol states of a free atom in the DFT code (1 atoms): 11 s on 8 vCPUs (AMD EPYC).", "rev-vdW-DF2 single point of a clean slab, with the search for lower states, in the DFT code (9 atoms): 49 s on 16 vCPUs (AMD EPYC).", "rev-vdW-DF2 states of a free atom in the DFT code (1 atoms): 17 s on 8 vCPUs (AMD EPYC).", "RPBE single point of a clean slab, with the search for lower states, in the DFT code (9 atoms): 49 s on 16 vCPUs (AMD EPYC).", "RPBE states of a free atom in the DFT code (1 atoms): 10 s on 8 vCPUs (AMD EPYC)."]}